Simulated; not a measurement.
{"material": "Fdd2 Ag₂O₃(010) on P-3m1 GeSb₄Te₇(0001)", "family": "junctions of semiconductors and insulators", "design": {"substrate": "GeSb4Te7", "film": "Ag2O3", "fit": 1}, "method": "Our DFT code. r²SCAN+rVV10 with PAW at 480 eV and a dipole correction, on two stoichiometric slabs that meet at one interface, in vacuum. A metal's slab is about 12 Å thick, and another's about 18 to 22 Å, or less in the densest crystals. The learned potential PET-MAD, with D3, thins the strained film, relaxes each slab's far face, and searches the placings of a few stored endings. It moves a magnetic metal, and some other magnets, only as a whole, and those thin as a usual metal does. For up to three pairs of endings, DFT then relaxes up to 6 Å on each side of the interface, with the rest of the film rigid, and the same atoms of each slab alone. The values are those of the pair with the highest work of separation less the cost of its two cuts, which is the potential's less what the bare slabs gain in DFT. Band edges are the unstrained bulk crystals' in HSE06, plus spin–orbit shifts from r²SCAN in VASP where an element is as heavy as Cu (in a magnet, only with Se, Br, Te or I). They are lined up by the atoms' potentials in each slab's middle, and followed to the interface along any field there. Where a metal's carriers enter r²SCAN's own bands, they are read just behind the relaxed atoms. The crystals were relaxed once beforehand in VASP's r²SCAN+rVV10, and PET-MAD ranked their faces.", "check_against_measurements": {"summary": "The valence offsets were compared with published measurements on 103 pairs, whatever face was measured, and the conduction offsets on 40, many of them derived from measured gaps. They were 0.91 and 0.93 eV off (root mean square). Half of the valence offsets were within 0.38 eV, but 19 missed by over 1 eV, and the worst by 3.9 eV. Sorted afterwards, those with a face that is said to be made neutral by a partly filled plane, or with a warning of a field, did no better than predicting no change, and those with a gap of over 6 eV were about 1.2 eV off. The work and the dipole are unchecked. About a fifth of the library was added after this comparison: most of its magnets, ordered alloys and semimetals, every crystal of over 24 atoms, and those with Pr, Nd or a noble gas.", "properties": {"valence offset": {"bar": "missed, with a mean error in a change of 0.92 eV, against a bar of 0.35 and 1.76 for predicting no change", "least_change_taken_as_resolved": "0.95 eV"}, "conduction offset": {"bar": "missed, with a mean error in a change of 0.70 eV, against a bar of 0.35 and 1.42 for predicting no change", "least_change_taken_as_resolved": "0.95 eV"}}}, "known_limit": "Our DFT code often warns that a k-mesh, which is shifted off Γ, lacks the crystal's symmetry. For 107 bulk crystals with that warning, the HSE06 gaps were within 0.1 eV of VASP's. Its effect on the slabs is untested.", "no_result": "The band edges of bulk GeSb₄Te₇ couldn't be calculated, so no DFT was run on the interface. The electrons did not reach self-consistency.", "run_times": ["r²SCAN+rVV10 potentials and edges of a bulk crystal in our DFT code, 2 runs (10 to 12 atoms): 10 to 17 s each on 16 vCPUs (AMD EPYC, Intel Xeon).", "HSE06 band edges of a bulk crystal in our DFT code, 2 runs (10 to 12 atoms): 29 to 36 s each on 16 vCPUs (AMD EPYC, Intel Xeon).", "structure search with the learned potential PET-MAD and D3 (200 atoms): 711 s on 16 vCPUs (AMD EPYC)."]}